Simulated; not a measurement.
{"property": "ideal shear strength", "host": "Ag", "host_structure": "fcc", "load": "shear on (1 1 1) along [-1 -1 2]", "series": ["Ideal strengths of fcc Ag", "The ideal strength of fcc crystals in shear on (1 1 1) along [-1 -1 2]"], "definition": "The crystal's (1 1 1) planes, whose normal is z, are sheared evenly towards [-1 -1 2], which is x, with its atoms and the other five stresses relaxed. The ideal strength is the first peak of the true stress against the engineering strain, along a path that keeps the cell's periodicity and the symmetry that the load leaves. It is an upper bound for a crystal with no defects, and real ones usually fail far below it.", "method": "r²SCAN, PBEsol and RPBE each relaxed the crystal and followed its own path, in VASP 6.6.1 (a patched build), in a cell of 1 atom with 39,304 k-points and Methfessel–Paxton smearing of 0.3 eV. All values are from plane waves to 600 eV and the PAW dataset Ag_sv_GW. Stresses were corrected for the basis's Pulay stress. An optimiser of ours relaxed whatever the load's symmetry leaves free, until what was left should change the stress by about 1% or 0.02 GPa, though a point, even the peak, can be some 6% high where the crystal is about to give way. The highest point was then nudged, within that symmetry, and relaxed again more tightly. A fall of under 2% or 0.12 GPa isn't counted as a peak. The peak is the highest calculated point, so its strain can be off by half a step, and its stress can be about 2% low. The runs had no spin. r²SCAN's path was tested near its highest stress, and further back if it was unstable there. The test took the phonons by finite displacements (Phonopy), at the 32 wavevectors of a supercell of 32 atoms with 250 k-points, and long waves in every direction from the elastic constants under that stress. It misses instabilities at other wavevectors, and any that has healed by that strain. Wavevectors are in the conventional cell's reciprocal vectors. There is no spin–orbit coupling, zero-point motion or temperature.", "known_errors": "On the cases calculated so far, the main method missed its check against published measurements, most of them taken from abstracts or at second hand: a crystal's lowest limit in shear differed from the stress at an indenter's first pop-in by 38% (1.9 GPa) at the median of 22 crystals, and was the higher in 12, and the order was right in 83% of the pairs whose measurements differ by over 30%. In a sample of cases, a finer k-mesh with less smearing moved most peaks by under 1%, but several metals' by up to 7%. Where a curve pauses, the mesh can also decide whether that pause counts as the first peak, and so change the value severalfold. Single points in a second code, our DFT code, on the same structures gave most peak stresses within 2%, and all over 1 GPa within 6%. A metal's first slope is less certain than its peak. ", "peak_stress_GPa": {"r2SCAN": 4.59, "PBEsol": 5.51, "RPBE": 3.73}, "agreement": "The methods span 1.78 GPa, or 39% of their mean size.", "strain_at_the_peak_percent": {"r2SCAN": 24.5, "PBEsol": 24.5, "RPBE": 24.5}, "how_the_path_ends": {"r2SCAN, PBEsol and RPBE": "The stress passes through a smooth peak."}, "earlier_instability": "In r²SCAN the path becomes unstable at about 12.8% strain and 3.22 GPa, which is 70% of its highest stress, by a long elastic wave that runs along about (-0.4, 0, 0.9) in x, y and z and moves the atoms along (0, -1, 0). Beyond that the crystal would leave this path. It may fail there, or turn into a less symmetric form that carries more, which wasn't followed.", "peak_stress_over_modulus_under_this_load_r2SCAN": 0.251, "unstrained_crystal": {"space_group": "Fm-3m (225)", "conventional_cell_to_which_the_indices_refer": {"r2SCAN": {"a_ang": 4.106}, "PBEsol": {"a_ang": 4.055}, "RPBE": {"a_ang": 4.211}}, "modulus_under_this_load_from_the_elastic_constants_r2SCAN_GPa": 18.3, "the_same_from_a_parabola_through_the_path's_first_three_points_r2SCAN_GPa": 17.5, "structure_r2SCAN": {"cell_ang": [[0.838, -1.452, 2.371], [0.838, 1.452, 2.371], [-1.676, 0.0, 2.371]], "atoms_ang": ["Ag 0.000 0.000 0.000"]}}, "path_r2SCAN": {"columns": ["strain_percent", "stress_GPa", "energy_meV_per_atom", "volume_change_percent", "strain_along_z_percent", "the_Ag–Ag_bond_that_stretches_most_ang"], "rows": ["0.0 | 0.0 | 0.0 | 0.0 | 0.0 | 2.903", "1.4 | 0.27 | 0.2 | 0.0 | 0.0 | 2.912", "3.5 | 0.75 | 1.3 | 0.0 | 0.1 | 2.927", "7.0 | 1.7 | 5.9 | 0.2 | 0.5 | 2.958", "10.5 | 2.68 | 14.2 | 0.5 | 1.1 | 2.996", "14.0 | 3.51 | 25.9 | 0.9 | 2.0 | 3.042", "17.5 | 4.11 | 40.5 | 1.4 | 3.2 | 3.095", "21.0 | 4.51 | 56.9 | 2.0 | 4.5 | 3.151", "24.5 | 4.59 | 74.3 | 2.7 | 6.0 | 3.211", "28.0 | 4.49 | 91.6 | 3.5 | 7.3 | 3.271", "31.5 | 4.22 | 108.1 | 4.2 | 8.7 | 3.333"]}, "tests_of_stability_r2SCAN": {"columns": ["strain_percent", "lowest_phonon", "stiffness_of_the_softest_long_wave_GPa"], "rows": ["7.0 | 1.69 THz at q = (0.5, 0.5, 0.5) | 6.5", "10.5 | 1.36 THz at q = (0.5, 0.5, 0.5) | 3.0", "14.0 | 0.95 THz at q = (0.5, 0.5, 0.5) | -1.6", "21.0 | 0.71i THz at q = (0.5, 0.5, 0.5) | -6.8"]}, "path_PBEsol_strain_percent_and_stress_GPa": "0.0 0.0; 1.4 0.34; 3.5 0.94; 7.0 2.05; 10.5 3.19; 14.0 4.2; 17.5 4.91; 21.0 5.38; 24.5 5.51; 28.0 5.4; 31.5 5.13", "path_RPBE_strain_percent_and_stress_GPa": "0.0 0.0; 1.4 0.23; 3.5 0.63; 7.0 1.39; 10.5 2.19; 14.0 2.85; 17.5 3.34; 21.0 3.65; 24.5 3.73; 28.0 3.67; 31.5 3.47", "at_the_highest_stress_r2SCAN": {"space_group": "C2/m (12)", "stresses_xx_yy_zz_yz_xz_xy_GPa_tension_positive": [0.0, 0.0, -0.01, 0.0, 4.59, 0.0], "bonds_in_the_cell_with_their_lengths_unstrained_and_here_ang": ["2 Ag–Ag: 2.90 to 3.21", "2 Ag–Ag: 2.90 to 2.88", "1 Ag–Ag: 2.90 to 2.82", "1 Ag–Ag: 2.90 to 2.74"], "structure": {"cell_ang": [[1.416, -1.412, 2.512], [1.416, 1.412, 2.512], [-1.09, 0.0, 2.512]], "atoms_ang": ["Ag 0.000 0.000 0.000"]}}, "run_times": ["r²SCAN relaxation of the crystal, in VASP (1 atoms): 276 s on 16 vCPUs (AMD EPYC).", "r²SCAN relaxations along the path, in VASP, 9 runs (1 atoms): 1,211 to 2,924 s each on 16 vCPUs (AMD EPYC, Intel Xeon).", "r²SCAN phonons and stiffness of the unstrained crystal, in VASP (32 atoms): 4,095 s on 32 vCPUs (AMD EPYC).", "r²SCAN phonons and stiffness of the strained crystal, in VASP, 4 runs (32 atoms): 12,144 to 15,107 s each on 32 vCPUs (AMD EPYC, Intel Xeon).", "PBEsol relaxation of the crystal, in VASP (1 atoms): 75 s on 16 vCPUs (AMD EPYC).", "PBEsol relaxations along the path, in VASP, 4 runs (1 atoms): 1,094 to 1,616 s each on 16 vCPUs (AMD EPYC, Intel Xeon).", "RPBE relaxation of the crystal, in VASP (1 atoms): 79 s on 16 vCPUs (AMD EPYC).", "RPBE relaxations along the path, in VASP, 5 runs (1 atoms): 1,492 to 1,869 s each on 16 vCPUs (AMD EPYC, Intel Xeon)."]}